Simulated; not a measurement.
{"formula": "Ca3Pd7Al2", "space_group": "R-3m", "property": "Bader charges", "method": {"name": "r²SCAN, with Bader's analysis of the density", "program": "our DFT code", "known_error": "In our tests on over 100 crystals, our DFT code's and VASP's mean charges of an element differed by 0.01 e in the median, and by about 0.3 e at most, in perchlorates, where our DFT code's match a calculation with all the electrons."}, "notes": ["Sites are numbered by element in the order of the structure's list, and are given only where an element's atoms differ by 0.05 e or more.", "A Bader charge is not an oxidation state: in a salt it's usually smaller, and in an alloy it also counts how the atoms share the space.", "Our own script averages the atoms' charges, and gives any maximum of the density on a bond between two like atoms of a non-metal or metalloid to those atoms.", "Electrons between the atoms, as in an electride, count as an atom's unless the density has a maximum there."], "values": {"mean_charges_e": {"Ca": 1.39, "Pd": -1.11, "Al": 1.79}, "charges_of_unlike_sites_e": {"Pd1": -0.73, "Pd2": -1.17}, "mean_basin_volumes_Å3": {"Ca": 14.1, "Pd": 23.4, "Al": 7.3}}, "structure": {"cell": {"a": 5.557, "c": 24.74}, "sites": [["Ca", "3a", 0, 0, 0], ["Ca", "6c", 0, 0, 0.1403], ["Pd", "3b", 0, 0, 0.5], ["Pd", "18h", 0.1665, 0.8335, 0.2563], ["Al", "6c", 0, 0, 0.3332]], "relaxed_in": "r²SCAN", "starting_structure": "a guess, made by putting other elements into another crystal's structure, and relaxing or resizing it with learned potentials"}, "ground_state": {"method": "r²SCAN", "program": "our DFT code", "energy_above_hull_meV_per_atom": 0, "magnetic_order": "none"}, "run_times": {"this_property": ["Our DFT code, r²SCAN single point with Bader charges (12 atoms, 450 k-points): 30 s on 4 vCPUs (AMD EPYC)."]}}